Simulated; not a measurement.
{"subject": "a clean grain boundary", "material": "HfN (rock salt)", "boundary": "Σ3 (111)[1-10] symmetric tilt boundary", "method": "Plane-wave PAW DFT in our DFT code, at 0 K, without vibrations or spin–orbit coupling. The cell is a periodic bicrystal of 20 atoms, with two equivalent boundaries about 13 Å apart. r²SCAN relaxed its atoms (to 0.01 eV/Å, from a shaken start in place of the program's test for saddles) and its third vector, with the other two held at r²SCAN's bulk lattice. The boundary's energy is the bicrystal's excess over the perfect crystal, on the same k-points in the plane. The work of separation is the energy to part one boundary into two faces in 4 times its repeat, so it has no plastic work and no larger reconstruction. The faces are as the cut leaves them, and may keep part of the boundary. They may also be rough, or rebuild within that repeat as they relax. r²SCAN relaxed the faces on a coarser mesh, and their energy is on one as fine as the bicrystal's. The values in PBEsol and RPBE are single points on r²SCAN's structures, scaled evenly to each method's own bulk volume. The bicrystal's mesh has 384 k-points, a Gaussian smearing of 0.15 eV is extrapolated to none, and the smooth cutoff's middle is 510 eV in r²SCAN, 480 eV in PBEsol and 480 eV in RPBE. The search for lower electronic states was on for these energies.", "search": "Potentials only proposed the structures. 971 trials, many with annealing, varied the grains' slide and the boundary's number of atoms, in repeats of up to 6 coincidence cells, at the crystal's own composition. Most ran on the learned potential NEP89, and the learned potential PET-MAD ranked the best. The first two searches, which were independent, ended on the same energy. No other form came close on the potential, and r²SCAN relaxed this one. The cut is the weakest that the potential found in 298 trials, in the boundary's own repeat and a larger one. It tried flat and wavy cuts, and others from annealing which side each atom goes to, on a fitted count of broken bonds.", "lab_check": "Our energies of conducting compounds' boundaries have no lab check, as we found no usable measurement.", "our_tests": "These are of samples from all our crystals. Of 62 boundaries searched again, about three times as long and from other seeds, 4 fell by 3 to 5% in energy and no other by over 1%. In 30, grains 1.7 times as thick changed the energy by 1.3% on average (at most 6.5%), and the excess volume by 0.03 Å (10% of its mean). Relaxing 13 again, with no symmetry and the program's own tolerances and test for saddles, left 12 within 0.5%, while one grain of the other transformed. On six, VASP's r²SCAN was within 3% of our DFT code's in the work of separation, and in the energy within 4%, or 0.003 J/m² for a twin of 0.02.", "doubts": ["Its work of separation is an upper bound, as a larger repeat or a further search may find a weaker cut.", "Some of these results are doubtful; see the notes after them."], "geometry": {"relation": "The upper grain is the lower one turned by 180° about the boundary's normal.", "disorientation_deg": 60, "lower_grain's_directions": {"x": "[1-10]", "y": "[11-2]"}, "r²SCAN_lattice_constants_A": [4.525, 4.525, 4.525], "in_series": ["symmetric tilt about [1-10], at 109.5° (the tilt angle, which is 0° on (001))", "symmetric tilt about [11-2], at 180° (the tilt angle, which is 0° on (1-10))", "twist on (111), at 60° (the twist angle)", "the misorientation of the (111) twin, on other planes through [1-10], at 0° (the plane's inclination to (111))"]}, "boundary_energy_J_m2": {"r²SCAN": -0.118, "PBEsol": 0.004, "RPBE": -0.04}, "work_of_separation_J_m2": {"r²SCAN": 4.96, "PBEsol": 5.46, "RPBE": 3.97}, "agreement": "The methods disagree on the sign of the boundary's energy, and span 103% of r²SCAN's value. The methods agree on the sign of the work of separation, and span 30% of r²SCAN's value.", "r²SCAN_plain_faces": {"about": "r²SCAN relaxed the perfect crystal's slab, 14 Å thick or more and in its smallest repeat, at the flat cut on this plane that the potential found weakest. Where the grains' planes differ, it's the mean of their two slabs. The work to those faces is the work of that cleaving less the boundary's energy.", "work_of_cleaving_the_perfect_crystal_J_m2": 5.11, "work_of_separation_to_those_faces_J_m2": 5.23}, "r²SCAN_form": {"about": "A bond joins unlike atoms within 2.83 Å, so any between like atoms go uncounted. An atom is disturbed if its nearest shells, of twelve or more atoms, lie, as a root mean square, over a tenth of the shortest bond from their places in either grain. A hole's radius is the distance from its middle to the nearest nucleus. Counts are for one boundary.", "excess_volume_A3_per_A2": 0.1, "repeat_in_coincidence_cells": 1, "repeat's_area_A2": 8.9, "the_boundary's_plane_is": "a mirror", "disturbed_atoms_per_nm2": 33.8, "net_bonds_missing_per_nm2": 0.0, "bonds_cut_in_separation_per_nm2": 33.8, "shortest_distances_A": {"bicrystal": {"Hf–Hf": 3.18, "Hf–N": 2.24, "N–N": 2.79}, "bulk": {"Hf–Hf": 3.2, "Hf–N": 2.26, "N–N": 3.2}}, "roomiest_hole's_radius_A": {"bicrystal": 1.97, "bulk": 1.96}}, "r²SCAN_sites": {"about": "The 2 most disturbed of the boundary's unlike sites, and then the bulk's.", "columns": ["element", "height_over_the_boundary_A", "in_each_repeat", "bonds", "shortest_bond_A", "mean_bond_A", "voronoi_volume_A3", "bader_charge_e"], "rows": [["Hf", 0.0, 1, 6, 2.31, 2.31, 12.6, 1.76], ["N", 1.39, 2, 6, 2.24, 2.27, 11.6, -1.96], ["Hf", "bulk", null, 6, 2.26, 2.26, 11.6, 2.02], ["N", "bulk", null, 6, 2.26, 2.26, 11.6, -2.02]]}, "r²SCAN_structure": {"about": "The relaxed bicrystal, in Cartesian Å. One boundary lies at z = 13.16, and the other at about 0.", "cell": [[3.2, 0.0, 0.0], [1.6, 2.771, 0.0], [0.0, 0.0, 26.322]], "atoms": ["Hf 1.60 0.92 0.00", "N 3.20 1.85 1.39", "Hf 0.00 0.00 2.65", "N 1.60 0.92 3.95", "Hf 3.20 1.85 5.29", "N 0.00 0.00 6.58", "Hf 1.60 0.92 7.88", "N 3.20 1.85 9.21", "Hf 0.00 0.00 10.51", "N 1.60 0.92 11.77", "Hf 3.20 1.85 13.16", "N 1.60 0.92 14.55", "Hf 0.00 0.00 15.81", "N 3.20 1.85 17.11", "Hf 1.60 0.92 18.45", "N 0.00 0.00 19.74", "Hf 3.20 1.85 21.04", "N 1.60 0.92 22.37", "Hf 0.00 0.00 23.67", "N 3.20 1.85 24.93"]}, "notes_on_the_results": {"doubts": ["On average its cut runs about 3 Å to one side of the boundary's plane, so one face may keep most or all of the boundary.", "So small an energy is sensitive to the k-points. ", "In r²SCAN and RPBE the bicrystal lies below the perfect crystal.", "In r²SCAN, PBEsol and RPBE the cleaved cell is spin-polarised."]}, "run_times": ["search for the boundary's low forms, on the learned potential NEP89 (in LAMMPS) and the learned potential PET-MAD, 2 runs: 285 to 326 s each on 16 vCPUs (AMD EPYC).", "r²SCAN relaxation of the bulk, in our DFT code (2 atoms): 20 s on 16 vCPUs (AMD EPYC).", "r²SCAN relaxation of one form of the boundary, with single points of it and of the perfect crystal, in our DFT code (20 atoms): 106 s on 8 vCPUs (AMD EPYC).", "r²SCAN single points of the bicrystal and the perfect crystal, in our DFT code (10 atoms): 1,359 s on 8 vCPUs (Intel Xeon).", "search for the weakest cut, on the learned potential PET-MAD, 2 runs (20 to 80 atoms): 26 to 42 s each on 16 vCPUs (AMD EPYC).", "r²SCAN relaxation and single point of the cleaved cell, in our DFT code, 3 runs (12 to 20 atoms): 408 to 2,004 s each on 8 vCPUs (AMD EPYC 9755, Intel Xeon).", "search for the weakest cut, by annealing on broken bonds and then on the learned potential PET-MAD, 2 runs (20 to 80 atoms): 30 to 73 s each on 16 vCPUs (Intel Xeon).", "r²SCAN relaxation and single point of the cleaved cell, in our DFT code (80 atoms): 183 s on one H100.", "PBEsol relaxation of the bulk, in our DFT code (2 atoms): 17 s on 16 vCPUs (AMD EPYC).", "PBEsol single points of the bicrystal and the perfect crystal, in our DFT code (10 atoms): 291 s on 8 vCPUs (AMD EPYC 9755).", "PBEsol single point of the cleaved cell, in our DFT code (80 atoms): 27 s on one H100.", "RPBE relaxation of the bulk, in our DFT code (2 atoms): 18 s on 16 vCPUs (AMD EPYC).", "RPBE single points of the bicrystal and the perfect crystal, in our DFT code (10 atoms): 328 s on 8 vCPUs (AMD EPYC 9755).", "RPBE single point of the cleaved cell, in our DFT code (80 atoms): 33 s on one H100.", "search for the perfect crystal's weakest flat cut, on the learned potential PET-MAD (12 atoms): 16 s on 8 vCPUs (AMD EPYC)."]}